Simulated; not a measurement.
{"formula": "AgSb3S5", "space_group": "C2/m", "property": "effective masses", "method": {"name": "r²SCAN without spin–orbit coupling or phonons, as the bare bands' conductivity masses, averaged over each edge's carriers at 300 K", "program": "The DFT code and BoltzTraP2 26.3.1", "known_error": "In our tests against HSE06 with spin–orbit coupling, r²SCAN's mean masses were 8% off for the electrons of 12 semiconductors and 13% off for the holes of nine, which were mostly too light."}, "notes": ["A carrier's mass is the harmonic mean over directions.", "The distance to the next band is the least at one k-point, among the states within 0.1 eV of the edge.", "Spin–orbit coupling on its heavy atoms can change the masses markedly.", "Coordinates of k are in the reciprocal axes of the conventional cell.", "The remaining notes are on the crystal's structure and ground state.", "r²SCAN puts Cu's and Ag's filled d levels too high, so such a compound's gap is typically 0.6 to 1.1 eV too narrow, and can close."], "structure": {"cell": {"a": 13.368, "b": 3.936, "c": 16.307, "beta": 96.68}, "sites": [["Ag", "2a", 0, 0, 0], ["Ag", "2d", 0, 0.5, 0.5], ["Sb", "4i", 0.0201, 0, 0.2871], ["Sb", "4i", 0.2449, 0, 0.613], ["Sb", "4i", 0.285, 0, 0.1057], ["S", "4i", 0.0748, 0, 0.863], ["S", "4i", 0.145, 0, 0.4413], ["S", "4i", 0.3452, 0, 0.9671], ["S", "4i", 0.3515, 0, 0.7538], ["S", "4i", 0.4051, 0, 0.3528]], "relaxed_in": "r²SCAN", "starting_structure": "a guess, made by putting other elements into another crystal's structure, and relaxing or resizing it with learned potentials"}, "values": {"electron_mass_mₑ": 0.31, "electron_masses_by_direction_mₑ": {"along b": 0.17, "normal to the bc plane": 0.31, "along c": 1.8}, "electron_density_of_states_mass_mₑ": 0.43, "effective_density_of_conduction_states_at_300_K_per_cm3": 7.2e+18, "conduction_bottom_at": "zone-boundary point k = (1, 0, −0.5)", "distance_to_the_next_conduction_band_eV": 0.15, "hole_mass_mₑ": 0.45, "hole_masses_by_direction_mₑ": {"along b": 0.32, "at 2° from the normal to the bc plane": 0.45, "at 2° from c": 0.73}, "hole_density_of_states_mass_mₑ": 0.61, "effective_density_of_valence_states_at_300_K_per_cm3": 1.2e+19, "valence_top_at": "near k = (1, 0, −0.2)", "distance_to_the_next_valence_band_eV": 0.18}, "ground_state": {"method": "r²SCAN", "program": "dft", "energy_above_hull_meV_per_atom": 35, "magnetic_order": "none"}, "run_times": {"this_property": ["r²SCAN single point with band energies, 6 runs (18 atoms, 54 k-points): from 10 s (bands at 43 k-points) to 33 s (bands at 238 k-points) on 16 vCPUs (AMD EPYC), summing to 2.6 min.", "r²SCAN single point with band energies (18 atoms, 54 k-points, bands at 1 k-point): 27 s on 4 vCPUs (AMD EPYC).", "BoltzTraP2, band interpolation and Boltzmann transport (18 atoms, 4 bands, 768 irreducible k-points): 27 s on 4 vCPUs (AMD EPYC).", "Together these used 45 vCPU-minutes."]}}